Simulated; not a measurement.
{"property": "cleavage with guests", "host": "Ru", "host_structure": "hcp", "plane": "(0 0 0 1)", "guest": "Pt on Ru sites", "coverage": "3.95 per nm², which is 1 in 4 of the plane's own cells", "series": ["The cleavage of hcp Ru on (0 0 0 1), with guests on Ru sites, 1 in 4 cells", "The cleavage of hcp Ru on (0 0 0 1), with Pt on Ru sites"], "definition": "The guests lie in an ordered sheet at the cut. The work of separation is the energy to part the crystal at a cut, per unit area, and so is the sum of the two new faces' energies. The rigid one moves the two sides apart with no atom relaxed, and the traction is its slope with the opening. The relaxed work's change for each guest is the guest's energy on the new face less that in the crystal, which is the segregation energy in Rice and Wang's theory of embrittlement. A negative one weakens the crystal. The number of guests is fixed, as in a fast fracture, and every cell is neutral. The relaxed work takes them from their lowest form in the crystal to their lowest on a face, and the rigid one parts the crystal as it has relaxed around them. The rigid values are those of one cut. The cut one layer further along, or one that leaves the guests on the other half, can be weaker. Other defects of the same atoms in the crystal, such as an interstitial guest beside a vacancy, weren't searched, and may be lower. The z axis is the plane's normal, so a slab's upper face is (0 0 0 1).", "method": "r²SCAN in VASP 6.6.1 (a patched build), on 32 sites that are 17.0 Å thick, in a cell of 5.41 × 5.41 Å at 60°, with about 12.5 Å of vacuum once they're apart. The learned potential PET-MAD ranked the plane's cuts, of which r²SCAN's lowest was taken, and searched the clean faces for a reconstruction in this cell. It then relaxed the guest from the faces' outermost Ru sites, and from each sort of Ru site in the crystal, in 22 relaxations. r²SCAN relaxed the lowest forms, and every value and structure here is DFT's. In the crystal the plane's lattice and the cell's lean were held, and its height relaxed on the coarser mesh, so the traction at no opening isn't quite zero. Moments were tried with the guest in the crystal and on a face. In the guest's relaxations, the host's own atoms were given moments only on a face whose clean form has some. Proposed forms in which a layer peels off, or a whole dense plane of a clean face slides onto other sites, were left out, since in a metastable crystal they begin another phase. The slab's middle, with 8 of its atoms, was held as in the crystal. The rest was relaxed on 25 k-points, and the energy is on 75 k-points, with Methfessel–Paxton smearing of 0.16 eV and, where its faces differ, a dipole correction. A relaxation had that only if the slab has a gap and its two vacuum levels differ by over 1 eV. The closed cell has the same points in the plane, and its cut was opened by lengthening its third vector, with fewer points along that as it opens, which can move the curve's tail by up to 3% of the work. All values are from plane waves to 600 eV and the PAW datasets Ru_sv_GW and Pt_sv_GW. Stresses were corrected for the basis's Pulay stress. Moments, parallel on each face, were tried on any d elements among the atoms that lose bonds. A magnetic state is given if it's over 4 meV lower, so where moments are just setting in, a traction can be too high by a few per cent of the peak. PBEsol, RPBE and r²SCAN+rVV10 repeated the key energies, and the traction at r²SCAN's peak, as single points on its structures, strained to their own lattices, but for r²SCAN+rVV10, which is on r²SCAN's. The other functionals had the starting moments of r²SCAN's magnetic states, and tried no others. Bader's charges are from critic2. Neighbours are listed out to 3.22 Å, or to 1.22 times the nearest one's distance if that is more, and gaps are those on the k-mesh. There is no spin–orbit coupling, zero-point motion or temperature.", "known_errors": "On the cases calculated so far, the main method missed its check against published measurements, most of them taken from abstracts or at second hand: against solutes' measured enthalpies of segregation to elements' surfaces, the sign was right in 63 of 69. The size was off by 85% (0.33 eV) at the median of 30, and typically 1.7 times the measured one, and the order was right in 87% of the pairs whose measurements differ by over 30%. In a few tests, a finer k-mesh, a thicker slab or single points in a second code, our DFT code, moved a guest's change in the relaxed work by about 0.01 eV, or under 1% of its cell's work. A harder search of 9 random cases moved none by over 0.01 eV. Those forms are included, but a face, or a guest on a site, may have a lower one too. The changes in the rigid work and the traction depend far more on the guest's form, and on how it lies to the cut: with N in AlN, two equally low forms give the first as 0.0 and −1.0 eV. ", "change_in_the_relaxed_work_eV_per_guest": {"r2SCAN": -0.82, "PBEsol": -0.8, "RPBE": -0.79, "r2SCAN+rVV10": -0.78}, "agreement_on_that_change": "The methods agree on the sign. They span 0.04 eV, or 5% of their mean size.", "change_in_the_relaxed_work_percent": {"r2SCAN": -9.0, "PBEsol": -8.3, "RPBE": -10.0, "r2SCAN+rVV10": -7.6}, "change_in_the_rigid_work_eV_per_guest": {"r2SCAN": -0.88, "PBEsol": -0.86, "RPBE": -0.84, "r2SCAN+rVV10": -0.87}, "change_in_the_peak_traction_percent": {"r2SCAN": -5.9, "PBEsol": -5.2, "RPBE": -6.3, "r2SCAN+rVV10": -5.5}, "agreement_on_the_traction's_change": "The methods agree on the sign. They span 1.1 percentage points, or 19% of their mean size.", "relaxed_work_of_separation_J_per_m2": {"with_guests": {"r2SCAN": 5.22, "PBEsol": 5.61, "RPBE": 4.38, "r2SCAN+rVV10": 6.03}, "clean": {"r2SCAN": 5.74, "PBEsol": 6.12, "RPBE": 4.87, "r2SCAN+rVV10": 6.53}}, "peak_traction_GPa": {"with_guests": {"r2SCAN": 37.3, "PBEsol": 39.9, "RPBE": 32.7, "r2SCAN+rVV10": 39.7}, "clean": {"r2SCAN": 39.6, "PBEsol": 42.1, "RPBE": 34.9, "r2SCAN+rVV10": 42.0}}, "cut": {"bonds_broken_in_the_cell": "12 Ru–Ru of 2.64 Å", "outermost_atoms": "4 Ru on both faces", "gap_between_its_atomic_planes_ang": 2.13}, "perfect_crystal_r2SCAN": {"space_group": "P6_3/mmc (194)", "conventional_cell_to_which_the_indices_refer": {"a_ang": 2.704, "c_ang": 4.26, "gamma": 120.0}, "atoms": [{"element": "Ru", "neighbours_ang": "6 Ru at 2.641, 6 Ru at 2.704", "bader_charge_e": 0.0}]}, "guest_in_the_crystal_r2SCAN": {"distance_from_the_cut's_middle_ang": 1.08, "neighbours_ang": "6 Ru at 2.678, 6 Ru at 2.704", "bader_charge_e": -0.55, "expansion_along_the_normal_on_the_coarser_mesh_ang": -0.01, "that_on_the_finer_mesh_estimated_from_its_remaining_stress_ang": 0.05, "starts_on_the_coarser_mesh": [{"start": "one of the search's", "ended": "as the one given"}], "structure": {"cell_ang": [[5.408, 0.0, 0.0], [2.704, 4.684, 0.0], [0.0, 0.0, 17.026]], "atoms_ang": ["Ru -1.352 -0.790 1.105", "Ru -1.352 0.781 3.209", "Ru -1.352 -0.783 5.327", "Ru -1.352 0.781 7.449", "Ru -1.352 -0.783 9.571", "Ru -1.352 0.781 11.689", "Ru -1.352 -0.790 13.793", "Ru 0.008 1.566 1.105", "Ru 0.001 3.122 3.201", "Ru 0.002 1.562 5.327", "Ru 0.001 3.122 7.449", "Ru 0.002 1.562 9.571", "Ru 0.001 3.122 11.697", "Ru 0.008 1.566 13.793", "Ru 0.004 3.120 15.962", "Ru 1.352 -0.781 1.073", "Ru 1.352 0.782 3.201", "Ru 1.352 -0.781 5.321", "Ru 1.352 0.781 7.449", "Ru 1.352 -0.781 9.577", "Ru 1.352 0.782 11.697", "Ru 1.352 -0.781 13.825", "Ru 1.352 0.786 15.962", "Ru 2.696 1.566 1.105", "Ru 2.703 3.122 3.201", "Ru 2.702 1.562 5.327", "Ru 2.703 3.122 7.449", "Ru 2.702 1.562 9.571", "Ru 2.703 3.122 11.697", "Ru 2.696 1.566 13.793", "Ru 2.700 3.120 15.962", "Pt -1.352 0.781 15.962"]}}, "guest_on_a_face_r2SCAN": {"face": "upper", "height_over_the_host's_outermost_atom_ang": 0.13, "neighbours_ang": "3 Ru at 2.687, 6 Ru at 2.707", "bader_charge_e": -0.57, "work_function_eV": {"upper_face": 5.13, "lower_face": 4.99}, "starts_on_the_coarser_mesh": [{"start": "one of the search's", "ended": "as the one given"}], "structure": {"cell_ang": [[5.408, 0.0, 0.0], [2.704, 4.684, 0.0], [0.0, 0.0, 27.4]], "atoms_ang": ["Ru -1.351 -0.783 6.336", "Ru -1.351 0.780 8.383", "Ru -1.351 -0.780 10.515", "Ru -1.351 0.780 12.641", "Ru -1.351 -0.781 14.771", "Ru -1.351 0.780 16.890", "Ru -1.351 -0.771 19.007", "Ru 0.003 1.562 6.336", "Ru 0.000 3.123 8.380", "Ru 0.000 1.560 10.515", "Ru 0.001 3.122 12.641", "Ru 0.001 1.561 14.771", "Ru 0.001 3.122 16.895", "Ru -0.007 1.556 19.007", "Ru -0.001 3.123 21.075", "Ru 1.353 -0.781 6.338", "Ru 1.353 0.779 8.380", "Ru 1.353 -0.781 10.522", "Ru 1.353 0.780 12.641", "Ru 1.353 -0.781 14.771", "Ru 1.353 0.780 16.895", "Ru 1.353 -0.781 19.039", "Ru 1.353 0.778 21.075", "Ru 2.703 1.562 6.336", "Ru 2.707 3.123 8.380", "Ru 2.707 1.560 10.515", "Ru 2.705 3.122 12.641", "Ru 2.705 1.561 14.771", "Ru 2.706 3.122 16.895", "Ru 2.714 1.556 19.007", "Ru 2.707 3.123 21.075", "Pt -1.351 0.780 21.202"]}}, "clean_slab_r2SCAN": {"work_function_eV": 4.99, "largest_move_from_the_crystal's_sites_ang": 0.09}, "rigid_opening_with_guests_r2SCAN": {"columns": ["opening_ang", "energy_J_per_m2", "traction_GPa"], "rows": ["0 | 0.0 | -0.76", "0.25 | 0.459 | 31.0", "0.45 | 1.15 | 37.0", "0.51 | 1.371 | 37.3", "0.65 | 1.884 | 36.3", "0.9 | 2.734 | 31.6", "1.4 | 3.995 | 19.2", "2.2 | 4.935 | 6.45", "apart | 5.361 | –"]}, "rigid_opening_clean_r2SCAN": {"columns": ["opening_ang", "energy_J_per_m2", "traction_GPa"], "rows": ["0 | 0.0 | 0.15", "0.25 | 0.514 | 33.9", "0.45 | 1.261 | 39.5", "0.5 | 1.456 | 39.6", "0.65 | 2.04 | 38.6", "0.9 | 2.95 | 34.0", "1.4 | 4.334 | 21.6", "2.2 | 5.421 | 7.57", "apart | 5.916 | –"]}, "run_times": ["r²SCAN relaxation of the crystal, in VASP (2 atoms): 491 s on 16 vCPUs (AMD EPYC).", "a search of cuts and their faces on the learned potential PET-MAD (8 atoms): 147 s on 16 vCPUs (AMD EPYC).", "r²SCAN relaxation of a slab, in VASP (8 atoms): 353 s on 16 vCPUs (AMD EPYC).", "r²SCAN trial of moments, in VASP (8 atoms): 485 s on 16 vCPUs (AMD EPYC).", "r²SCAN relaxation of a slab, from a shake, in VASP (8 atoms): 817 s on 16 vCPUs (AMD EPYC).", "a search of faces in a wider cell on the learned potential PET-MAD (32 atoms): 318 s on 16 vCPUs (AMD EPYC).", "r²SCAN relaxation of a slab, in VASP, 2 runs (32 atoms): 569 to 2,145 s each on 32 vCPUs (AMD EPYC, Intel Xeon).", "r²SCAN trial of moments, in VASP, 3 runs (32 atoms): 1,380 to 3,075 s each on 32 vCPUs (AMD EPYC, Intel Xeon).", "r²SCAN relaxation of a slab, from a shake, in VASP (32 atoms): 7,187 s on 32 vCPUs (AMD EPYC).", "a search of a guest's sites on the learned potential PET-MAD (32 atoms): 71 s on 16 vCPUs (Intel Xeon).", "r²SCAN single point of the closed cell, in VASP, 3 runs (32 atoms): 388 to 937 s each on 32 vCPUs (AMD EPYC, Intel Xeon).", "r²SCAN single point of a slab, in VASP, 4 runs (32 atoms): 1,122 to 2,987 s each on 32 vCPUs (AMD EPYC, Intel Xeon).", "r²SCAN single point of a partly opened cut, in VASP, 14 runs (32 atoms): 675 to 1,514 s each on 32 vCPUs (AMD EPYC, Intel Xeon).", "PBEsol relaxation of the crystal, in VASP (2 atoms): 73 s on 16 vCPUs (AMD EPYC).", "PBEsol single point of the closed cell, in VASP, 2 runs (32 atoms): 603 to 681 s each on 32 vCPUs (AMD EPYC).", "PBEsol single point of a slab, in VASP, 4 runs (32 atoms): 513 to 707 s each on 32 vCPUs (AMD EPYC, Intel Xeon).", "PBEsol single point of a partly opened cut, in VASP, 2 runs (32 atoms): 635 to 716 s each on 32 vCPUs (AMD EPYC).", "RPBE relaxation of the crystal, in VASP (2 atoms): 80 s on 16 vCPUs (AMD EPYC).", "RPBE single point of the closed cell, in VASP, 2 runs (32 atoms): 530 to 591 s each on 32 vCPUs (AMD EPYC).", "RPBE single point of a slab, in VASP, 4 runs (32 atoms): 513 to 1,029 s each on 32 vCPUs (AMD EPYC).", "RPBE single point of a partly opened cut, in VASP, 2 runs (32 atoms): 788 to 947 s each on 32 vCPUs (AMD EPYC).", "r²SCAN+rVV10 single point of the closed cell, in VASP, 2 runs (32 atoms): 766 to 925 s each on 32 vCPUs (AMD EPYC).", "r²SCAN+rVV10 single point of a slab, in VASP, 4 runs (32 atoms): 769 to 1,690 s each on 32 vCPUs (AMD EPYC).", "r²SCAN+rVV10 single point of a partly opened cut, in VASP, 2 runs (32 atoms): 1,001 to 1,291 s each on 32 vCPUs (AMD EPYC, Intel Xeon).", "r²SCAN relaxation of the crystal with its guest, in VASP (32 atoms): 1,385 s on 32 vCPUs (AMD EPYC)."]}